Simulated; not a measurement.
{"material": "P2₁/m HfTe₃(001) on P4/nmm WO₃(001)", "family": "metals on semiconductors and insulators", "design": {"substrate": "WO3", "film": "HfTe3", "fit": 1}, "method": "One abrupt interface between two stoichiometric slabs in vacuum, at 0 K, with the film strained to the substrate. Indices are on the axes of each space group's standard setting. Each crystal was relaxed beforehand in r²SCAN+rVV10 in VASP. The learned potential PET-MAD ranked its faces and endings, and with D3 chose the arrangement, and but for magnetic metals and some other magnets set the film's thinning and inner displacements and each slab's far face, which DFT holds as they are. r²SCAN+rVV10 in our DFT code (PAW, 480 eV, dipole correction) relaxed up to 6 Å on each side of the interface, and the same atoms of each slab alone, for up to three pairs of endings. The values are those of the pair with the highest work of separation less the cost of its two cuts, which is the potential's less what the bare slabs gain in DFT. Band edges are those of the unstrained bulk crystals in HSE06, plus any spin–orbit shift from r²SCAN in VASP, lined up by the atoms' potentials in each slab's middle, and followed to the interface along any field there.", "check_against_measurements": {"summary": "The barriers were compared with published measurements on 249 pairs, whatever face was measured and with a pair's two barriers related by its measured gap, and were 0.45 eV off for electrons and 0.53 for holes (root mean square), with the largest misses on wide gaps. Their differences between two substrates under one metal beat predicting none, though for electrons only narrowly without the gaps of over 5 eV, but those between two metals on one substrate didn't: they were 0.44 eV off against 0.38, though 70% of those measured at 0.2 eV or more had the right sign. The works were compared with those of 62 pairs, mostly from liquid drops on ceramics or glass and then raised by 28% (the median by which the solid metals' calculated surface energies exceed their liquids' measured surface tensions), and were 0.76 J/m² too high on average, most of all on nitrides, SiC and diamond, and their differences were worse than predicting none (1.04 against 0.54 J/m²). The dipole is unchecked. Where two metals' barriers were calculated to differ by 0.65 eV or more, the measured difference was typically a third of that, so a ranking of metals is the calculation's, and may not hold in real contacts. The 25 electron barriers that were calculated at 0.6 eV or less, with 1.5 eV or more for holes, were 0.5 eV too low on average. About a fifth of the library was added after this comparison: most of its magnets, ordered alloys and semimetals, every crystal of over 24 atoms, and those with Pr, Nd or a noble gas. Eleven electron barriers with those metals, seven of them Cr's, were then 0.77 eV off, or 0.43 without Cr on BN, which was 2.2 eV too low. Three more were stopped unfinished.", "properties": {"electron barrier": {"bar": "missed, with an error in a change of substrate of 0.63 eV, against a bar of 0.40 and 1.31 for predicting no change", "least_change_taken_as_resolved": "0.65 eV"}, "hole barrier": {"bar": "missed, with an error in a change of substrate of 0.80 eV, against a bar of 0.40 and 1.71 for predicting no change", "least_change_taken_as_resolved": "0.8 eV"}}, "failed": {"a barrier's change between two metals on one substrate": "an error of 0.44 eV, against a bar of 0.40 and 0.38 for predicting no change", "work of separation": "an error in a change of 1.04 J/m², against a bar of 0.45 and 0.54 for predicting no change"}}, "known_limit": "An outer plane is only partly filled on WO₃(001) (which keeps O of a plane of O₂). Such a face's bare levels may be far from a real surface's, and so may the line-up where the crystals hardly bond. Against measurements of liquid metals on crystals with a gap, this method's works of separation did worse than predicting no change. They are those of ideal, clean faces, and can be many times the measured ones, above all on diamond, SiC and nitrides.", "warnings": ["Nothing tests whether the two crystals would react, or whether this interface could be grown. Other faces, endings or oxygen contents can give very different values."], "caution": "Some of these results are doubtful; see the notes after them.", "substrate": {"formula": "WO3", "space_group": "P4/nmm", "lattice_lengths_A": [5.302, 5.302, 3.92], "face": "(001)", "cells_in_the_ending": 1, "outer_planes_before_relaxing": "O, WO₄ at 2.0 Å, W at 2.3 Å", "hse06_gap_eV": 1.66, "r2scan_rvv10_gap_without_spin_orbit_coupling_eV": 0.94, "spin_orbit_coupling_included": true, "bare_ionisation_energy_eV": 8.55, "bare_electron_affinity_eV": 6.88}, "film": {"formula": "HfTe3", "space_group": "P2_1/m", "lattice_lengths_A": [5.902, 3.93, 10.174], "face": "(001)", "cells_in_the_ending": 1, "outer_planes_before_relaxing": "Te₂, Hf at 1.7 Å, Te at 2.8 Å", "note": "The lattice lengths are the unstrained crystal's, and the bare levels the strained film's.", "bare_work_function_eV": 4.85}, "fit": "4 cells of HfTe₃(001) on 3 of WO₃(001), with [010] along [110], in 84.3 Å² and 208 atoms; the film is strained by −4.6% and −4.7% in the plane and +3.4% along its normal", "values": {"electron_barrier_eV": -0.12, "hole_barrier_eV": 1.79, "work_of_separation_J_per_m2": 0.32, "shortest_distance_across_A": 3.12, "interface_dipole_eV": -1.9}, "standard_errors": {"electron_barrier_eV": 0.2, "hole_barrier_eV": 0.2, "interface_dipole_eV": 0.2}, "definitions": {"electron_barrier_eV": "The substrate's conduction edge less the Fermi level.", "hole_barrier_eV": "The Fermi level less the substrate's valence edge.", "work_of_separation_J_per_m2": "The energy to part the interface into two relaxed slabs, with the film still strained.", "shortest_distance_across_A": "The shortest distance between an atom of the substrate and one of the film.", "interface_dipole_eV": "How far joining raises the film's levels against the substrate's, from where a common vacuum level puts them.", "standard_errors": "Rough allowances for tied endings, a field in a slab, charge in r²SCAN's bands or a semimetal's gap on the k-mesh. They aren't statistical, and leave out the method's own error."}, "search": ["the learned potential PET-MAD, with D3's dispersion, relaxed 32 placings, and has a work of separation of 0.33 J/m² for this one", "WO₃ ends, before relaxing and in one cell of its face, in O, WO₄ at 2.0 Å, W at 2.3 Å", "HfTe₃ ends, before relaxing and in one cell of its face, in Te₂, Hf at 1.7 Å, Te at 2.8 Å"], "other_endings": [], "bonding": "shortest distance across 3.12 Å (Te–O, the film's atom first); contacts within 1.17 times their covalent radii and 0.7 Å of both atoms' shortest: none", "structure": {"cell_A": [[5.302, 5.302, 0.0], [-10.605, 5.302, 0.0], [0.0, 0.0, 57.6]], "symbols": "O W O O O O W O O W O O O O W O O W O O O O W O O W O O O O W O O W O O O O W O O W O O O O W O O W O O O O W O O W O O O O W O O W O O O O W O O W O O O O W O O W O O O O W O O W O O O O W O O W O O O O W O O W O O O O W O O W O O O O W O O W O O O O W O O W O O O O W O O W O O O O W O Te Te Hf Te Te Hf Te Te Te Te Hf Te Te Hf Te Te Te Te Hf Te Te Hf Te Te Te Te Hf Te Te Hf Te Te Te Te Hf Te Te Hf Te Te Te Te Hf Te Te Hf Te Te Te Te Hf Te Te Hf Te Te Te Te Hf Te Te Hf Te Te", "substrate_atoms": 144, "positions_from_the_learned_potential_A": [[-5.3, 7.95, 7.0], [-5.3, 7.96, 8.69], [-1.35, 6.6, 8.97], [-3.95, 6.6, 8.96], [-3.96, 9.31, 8.95], [-6.66, 4.0, 8.95], [-2.65, 5.3, 9.38], [-5.31, 7.96, 11.01], [-2.65, 5.3, 11.1], [-5.3, 7.95, 12.77], [-1.33, 6.63, 13.02], [-3.98, 6.63, 13.02], [-3.98, 9.28, 13.02], [-6.63, 3.98, 13.02], [-2.65, 5.3, 13.28], [-5.3, 7.95, 14.93], [-2.65, 5.3, 15.03], [-5.3, 7.95, 16.69], [-1.33, 6.63, 16.94], [-3.98, 6.63, 16.94], [-3.98, 9.28, 16.94], [-6.63, 3.98, 16.94], [-2.65, 5.3, 17.2], [-5.3, 7.95, 18.85], [-2.65, 5.3, 18.95], [-5.3, 7.95, 20.61], [-1.33, 6.63, 20.86], [-3.98, 6.63, 20.86], [-3.98, 9.28, 20.86], [-6.63, 3.98, 20.86], [-2.65, 5.3, 21.12], [-5.3, 7.95, 22.77], [-2.65, 5.3, 22.87], [-5.3, 7.95, 24.53], [-1.33, 6.63, 24.78], [-3.98, 6.63, 24.78], [-3.98, 9.28, 24.78], [-6.63, 3.98, 24.78], [-2.65, 5.3, 25.1], [-5.31, 7.96, 26.79], [-2.64, 5.29, 26.86], [-5.29, 7.97, 28.5], [-1.3, 6.64, 28.92], [-4.0, 6.65, 28.88], [-4.01, 9.26, 28.92], [-6.61, 3.95, 28.92], [-2.67, 5.29, 29.17], [-2.71, 5.36, 30.87], [-0.0, 2.65, 7.0], [0.01, 2.65, 8.69], [-6.66, 6.6, 8.97], [-9.25, 6.6, 8.96], [1.35, 4.01, 8.95], [3.94, 4.0, 8.95], [-7.95, 5.3, 9.38], [-0.0, 2.66, 11.01], [-7.95, 5.3, 11.1], [0.0, 2.65, 12.77], [-6.63, 6.63, 13.02], [1.33, 1.33, 13.02], [1.33, 3.98, 13.02], [-6.63, 9.28, 13.02], [-7.95, 5.3, 13.28], [0.0, 2.65, 14.93], [-7.95, 5.3, 15.03], [0.0, 2.65, 16.69], [-6.63, 6.63, 16.94], [1.33, 1.33, 16.94], [1.33, 3.98, 16.94], [-6.63, 9.28, 16.94], [-7.95, 5.3, 17.2], [0.0, 2.65, 18.85], [-7.95, 5.3, 18.95], [0.0, 2.65, 20.61], [-6.63, 6.63, 20.86], [1.33, 1.33, 20.86], [1.33, 3.98, 20.86], [-6.63, 9.28, 20.86], [-7.95, 5.3, 21.12], [0.0, 2.65, 22.77], [-7.95, 5.3, 22.87], [0.0, 2.65, 24.53], [-6.63, 6.63, 24.78], [1.33, 1.33, 24.78], [1.33, 3.98, 24.78], [-6.63, 9.28, 24.78], [-7.95, 5.3, 25.1], [-0.02, 2.67, 26.8], [-7.95, 5.3, 26.86], [0.0, 2.66, 28.51], [-6.6, 6.66, 28.94], [1.3, 1.36, 28.91], [1.29, 3.97, 28.92], [-6.62, 9.25, 28.89], [-7.94, 5.32, 29.16], [-7.96, 5.31, 30.86], [-0.0, 7.95, 7.0], [-5.3, 2.65, 8.69], [-1.35, 1.3, 8.97], [1.35, 6.6, 8.96], [-3.96, 4.01, 8.95], [-1.36, 4.0, 8.95], [2.66, 5.3, 9.38], [-5.31, 2.66, 11.01], [2.65, 5.3, 11.1], [-0.0, 7.95, 12.77], [-1.33, 1.33, 13.02], [1.33, 6.63, 13.02], [-3.98, 3.98, 13.02], [-1.33, 3.98, 13.02], [2.65, 5.3, 13.28], [-0.0, 7.95, 14.93], [2.65, 5.3, 15.03], [-0.0, 7.95, 16.69], [-1.33, 1.33, 16.94], [1.33, 6.63, 16.94], [-3.98, 3.98, 16.94], [-1.33, 3.98, 16.94], [2.65, 5.3, 17.2], [-0.0, 7.95, 18.85], [2.65, 5.3, 18.95], [-0.0, 7.95, 20.61], [-1.33, 1.33, 20.86], [1.33, 6.63, 20.86], [-3.98, 3.98, 20.86], [-1.33, 3.98, 20.86], [2.65, 5.3, 21.12], [-0.0, 7.95, 22.77], [2.65, 5.3, 22.87], [-0.0, 7.95, 24.53], [-1.33, 1.33, 24.78], [1.33, 6.63, 24.78], [-3.98, 3.98, 24.78], [-1.33, 3.98, 24.78], [2.65, 5.3, 25.1], [0.01, 7.94, 26.8], [2.65, 5.31, 26.86], [-0.01, 7.93, 28.51], [-1.3, 1.35, 28.94], [1.3, 6.66, 28.96], [-4.01, 3.95, 28.94], [-1.31, 3.95, 28.97], [2.67, 5.3, 29.17], [2.7, 5.25, 30.87], [-7.91, 5.29, 50.6], [-5.95, 3.29, 50.59], [-2.96, 8.27, 48.85], [-0.97, 6.27, 47.65], [-6.93, 4.29, 46.62], [0.36, 7.6, 45.42], [-1.95, 7.29, 43.7], [-3.99, 9.26, 43.65], [-6.94, 4.34, 40.2], [0.29, 7.62, 40.18], [-2.0, 7.31, 38.45], [-3.98, 9.3, 37.24], [-5.98, 3.34, 36.21], [-7.97, 5.33, 34.98], [-0.98, 6.32, 33.31], [-3.02, 8.31, 33.23], [1.37, 6.61, 50.6], [3.33, 4.62, 50.59], [1.02, 4.29, 48.85], [-7.6, 7.6, 47.65], [2.35, 5.61, 46.62], [-6.27, 8.92, 45.42], [2.03, 3.32, 43.7], [-0.02, 5.28, 43.65], [2.34, 5.67, 40.2], [-6.33, 8.95, 40.18], [1.97, 3.34, 38.45], [-0.01, 5.32, 37.27], [3.31, 4.66, 36.21], [1.32, 6.64, 35.04], [-7.61, 7.64, 33.23], [0.95, 4.33, 33.3], [-5.26, 7.94, 50.6], [-3.3, 5.94, 50.59], [-5.61, 5.62, 48.85], [-3.62, 3.62, 47.65], [-4.28, 6.94, 46.62], [-2.29, 4.95, 45.42], [-4.6, 4.64, 43.7], [-6.64, 6.61, 43.65], [-4.29, 6.99, 40.2], [-2.36, 4.97, 40.18], [-4.65, 4.66, 38.45], [-6.64, 6.64, 37.24], [-3.33, 5.99, 36.21], [-5.32, 7.98, 35.0], [-3.65, 3.65, 33.31], [-5.66, 5.67, 33.23], [-1.29, 3.96, 50.6], [0.68, 1.97, 50.59], [-1.63, 1.64, 48.85], [-4.94, 10.25, 47.65], [-0.3, 2.96, 46.62], [-8.92, 6.27, 45.42], [-0.62, 0.67, 43.7], [-2.67, 2.63, 43.65], [-0.31, 3.02, 40.2], [-8.99, 6.3, 40.18], [-0.68, 0.69, 38.45], [-2.66, 2.67, 37.27], [0.65, 2.0, 36.21], [-1.35, 4.01, 35.04], [-4.98, 10.28, 33.24], [-1.68, 1.7, 33.3]], "relaxed_positions_A": [[-5.3, 7.95, 7.0], [-5.3, 7.96, 8.69], [-1.35, 6.6, 8.97], [-3.95, 6.6, 8.96], [-3.96, 9.31, 8.95], [-6.66, 4.0, 8.95], [-2.65, 5.3, 9.38], [-5.31, 7.96, 11.01], [-2.65, 5.3, 11.1], [-5.3, 7.95, 12.77], [-1.33, 6.63, 13.02], [-3.98, 6.63, 13.02], [-3.98, 9.28, 13.02], [-6.63, 3.98, 13.02], [-2.65, 5.3, 13.28], [-5.3, 7.95, 14.93], [-2.65, 5.3, 15.03], [-5.3, 7.95, 16.69], [-1.33, 6.63, 16.94], [-3.98, 6.63, 16.94], [-3.98, 9.28, 16.94], [-6.63, 3.98, 16.94], [-2.65, 5.3, 17.2], [-5.3, 7.95, 18.85], [-2.65, 5.3, 18.95], [-5.3, 7.95, 20.61], [-1.33, 6.63, 20.86], [-3.98, 6.63, 20.86], [-3.98, 9.28, 20.86], [-6.63, 3.98, 20.86], [-2.65, 5.3, 21.12], [-5.3, 7.95, 22.77], [-2.65, 5.3, 22.87], [-5.3, 7.95, 24.53], [-1.33, 6.63, 24.78], [-3.98, 6.63, 24.78], [-3.98, 9.28, 24.78], [-6.63, 3.98, 24.78], [-2.65, 5.3, 25.07], [-5.3, 7.95, 26.7], [-2.65, 5.3, 26.82], [-5.3, 7.95, 28.42], [-1.3, 6.65, 28.86], [-4.0, 6.66, 28.83], [-4.01, 9.26, 28.85], [-6.6, 3.94, 28.86], [-2.65, 5.31, 29.12], [-2.7, 5.34, 30.82], [-0.0, 2.65, 7.0], [0.01, 2.65, 8.69], [-6.66, 6.6, 8.97], [-9.25, 6.6, 8.96], [1.35, 4.01, 8.95], [3.94, 4.0, 8.95], [-7.95, 5.3, 9.38], [-0.0, 2.66, 11.01], [-7.95, 5.3, 11.1], [0.0, 2.65, 12.77], [-6.63, 6.63, 13.02], [1.33, 1.33, 13.02], [1.33, 3.98, 13.02], [-6.63, 9.28, 13.02], [-7.95, 5.3, 13.28], [0.0, 2.65, 14.93], [-7.95, 5.3, 15.03], [0.0, 2.65, 16.69], [-6.63, 6.63, 16.94], [1.33, 1.33, 16.94], [1.33, 3.98, 16.94], [-6.63, 9.28, 16.94], [-7.95, 5.3, 17.2], [0.0, 2.65, 18.85], [-7.95, 5.3, 18.95], [0.0, 2.65, 20.61], [-6.63, 6.63, 20.86], [1.33, 1.33, 20.86], [1.33, 3.98, 20.86], [-6.63, 9.28, 20.86], [-7.95, 5.3, 21.12], [0.0, 2.65, 22.77], [-7.95, 5.3, 22.87], [0.0, 2.65, 24.53], [-6.63, 6.63, 24.78], [1.33, 1.33, 24.78], [1.33, 3.98, 24.78], [-6.63, 9.28, 24.78], [-7.95, 5.3, 25.07], [-0.01, 2.67, 26.72], [-7.95, 5.3, 26.82], [-0.0, 2.65, 28.44], [-6.6, 6.65, 28.85], [1.3, 1.36, 28.86], [1.3, 3.96, 28.86], [-6.61, 9.25, 28.83], [-7.96, 5.3, 29.11], [-7.95, 5.31, 30.81], [-0.0, 7.95, 7.0], [-5.3, 2.65, 8.69], [-1.35, 1.3, 8.97], [1.35, 6.6, 8.96], [-3.96, 4.01, 8.95], [-1.36, 4.0, 8.95], [2.66, 5.3, 9.38], [-5.31, 2.66, 11.01], [2.65, 5.3, 11.1], [0.0, 7.95, 12.77], [-1.33, 1.33, 13.02], [1.33, 6.63, 13.02], [-3.98, 3.98, 13.02], [-1.33, 3.98, 13.02], [2.65, 5.3, 13.28], [0.0, 7.95, 14.93], [2.65, 5.3, 15.03], [0.0, 7.95, 16.69], [-1.33, 1.33, 16.94], [1.33, 6.63, 16.94], [-3.98, 3.98, 16.94], [-1.33, 3.98, 16.94], [2.65, 5.3, 17.2], [0.0, 7.95, 18.85], [2.65, 5.3, 18.95], [0.0, 7.95, 20.61], [-1.33, 1.33, 20.86], [1.33, 6.63, 20.86], [-3.98, 3.98, 20.86], [-1.33, 3.98, 20.86], [2.65, 5.3, 21.12], [0.0, 7.95, 22.77], [2.65, 5.3, 22.87], [0.0, 7.95, 24.53], [-1.33, 1.33, 24.78], [1.33, 6.63, 24.78], [-3.98, 3.98, 24.78], [-1.33, 3.98, 24.78], [2.65, 5.3, 25.07], [0.01, 7.94, 26.72], [2.65, 5.31, 26.82], [0.01, 7.95, 28.44], [-1.3, 1.35, 28.85], [1.3, 6.66, 28.91], [-4.0, 3.96, 28.85], [-1.3, 3.95, 28.9], [2.65, 5.3, 29.12], [2.7, 5.26, 30.82], [-7.91, 5.28, 50.54], [-5.95, 3.29, 50.54], [-2.96, 8.27, 48.8], [-0.97, 6.27, 47.6], [-6.93, 4.28, 46.57], [0.36, 7.59, 45.36], [-1.95, 7.29, 43.65], [-3.99, 9.25, 43.6], [-6.94, 4.34, 40.15], [0.29, 7.62, 40.13], [-2.0, 7.31, 38.4], [-3.99, 9.3, 37.19], [-5.98, 3.34, 36.16], [-7.97, 5.32, 34.93], [-0.99, 6.3, 33.25], [-3.0, 8.34, 33.17], [1.37, 6.61, 50.54], [3.33, 4.61, 50.54], [1.02, 4.29, 48.8], [-7.59, 7.6, 47.6], [2.35, 5.61, 46.57], [-6.27, 8.92, 45.36], [2.03, 3.31, 43.65], [-0.02, 5.28, 43.6], [2.34, 5.66, 40.15], [-6.33, 8.94, 40.13], [1.97, 3.33, 38.4], [-0.01, 5.32, 37.22], [3.31, 4.65, 36.16], [1.32, 6.64, 34.99], [-7.64, 7.61, 33.16], [0.96, 4.35, 33.25], [-5.26, 7.94, 50.54], [-3.3, 5.94, 50.54], [-5.61, 5.62, 48.8], [-3.62, 3.62, 47.6], [-4.28, 6.94, 46.57], [-2.29, 4.94, 45.36], [-4.6, 4.64, 43.65], [-6.64, 6.6, 43.6], [-4.29, 6.99, 40.15], [-2.36, 4.97, 40.13], [-4.65, 4.66, 38.4], [-6.65, 6.65, 37.19], [-3.34, 5.99, 36.16], [-5.32, 7.97, 34.95], [-3.67, 3.61, 33.24], [-5.64, 5.7, 33.16], [-1.29, 3.96, 50.54], [0.68, 1.96, 50.54], [-1.63, 1.64, 48.8], [-4.94, 10.25, 47.6], [-0.3, 2.96, 46.57], [-8.92, 6.27, 45.36], [-0.62, 0.66, 43.65], [-2.67, 2.63, 43.6], [-0.31, 3.01, 40.15], [-8.98, 6.29, 40.13], [-0.68, 0.68, 38.4], [-2.67, 2.67, 37.22], [0.65, 2.0, 36.15], [-1.35, 4.01, 34.99], [-4.99, 10.25, 33.16], [-1.66, 1.73, 33.24]], "largest_force_eV_per_A": 0.075}, "notes_on_the_results": {"warnings": ["Alone, the slab of WO₃ carries a field, by which its bare levels were moved 0.13 eV.", "The Fermi level has reached r²SCAN's own conduction band, whose carriers hold it back, so the barriers are less sure. The edges are read just behind the relaxed atoms.", "A negative barrier's size isn't reliable, since the edges were corrected after the charge had settled, and the k-mesh misses the band's extremum. It means that there is little or no barrier, and that the other is about the gap."]}, "run_times": ["structure search with the learned potential PET-MAD and D3 (208 atoms): 474 s on 16 vCPUs (Intel Xeon).", "r²SCAN+rVV10 potentials and edges of a bulk crystal in our DFT code (8 atoms): 8 s on 16 vCPUs (Intel Xeon).", "HSE06 band edges of a bulk crystal in our DFT code (8 atoms): 5 s on 16 vCPUs (AMD EPYC).", "r²SCAN+rVV10 relaxation of a slab in our DFT code, 3 runs (64 to 208 atoms): 58 to 1,181 s each on 16 vCPUs (AMD EPYC, Intel Xeon).", "r²SCAN+rVV10 single point of a slab in our DFT code, 2 runs (144 to 208 atoms): 125 to 713 s each on 60 vCPUs (AMD EPYC).", "r²SCAN+rVV10 single point of a slab in our DFT code (64 atoms): 144 s on 16 vCPUs (AMD EPYC)."]}